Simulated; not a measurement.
{"formula": "La2YSi2", "space_group": "P4/mbm", "property": "plasma frequency and Fermi velocity", "method": {"name": "r²SCAN", "program": "The DFT code and BoltzTraP2 26.3.1", "known_error": "In our tests on 28 metals, its plasma frequencies missed the measured ones by 13% in the median and were mostly too high, most of all in the magnets Fe and FeSn, at 1.7 and 2.6 times the measured."}, "notes": ["BoltzTraP2 interpolated the bands from 210 irreducible k-points. The sums over the Fermi surface are at 300 K, without spin–orbit coupling. The plasma frequency is Drude's, unscreened. All electrons are taken to have one mean free path λ, which isn't calculated. Correlations that make electrons heavier are left out.", "These are the figures of the magnetic order that is given, and can change much with that order."], "caution": "The crystal's structure or ground state is in some doubt; see the notes after the results.", "values": {"plasma_frequency_eV": 1.96, "rms_fermi_velocity_1e5_m_per_s": 2.55, "resistivity_times_mean_free_path_1e-16_ohm_m2": 35.5, "lowest_plasma_frequency_eV": 1.89, "highest_plasma_frequency_eV": 2.0, "resistivity_times_mean_free_path_along_best_axis_1e-16_ohm_m2": 33.8, "resistivity_times_mean_free_path_along_worst_axis_1e-16_ohm_m2": 39.6, "spin_polarisation_of_current_percent": 21}, "structure": {"cell": {"a": 7.717, "c": 4.545}, "sites": [["La", "4g", 0.1766, 0.6766, 0], ["Y", "2b", 0, 0, 0.5], ["Si", "4h", 0.3867, 0.8867, 0.5]], "relaxed_in": "r²SCAN", "starting_structure": "a guess, made by putting other elements into another crystal's structure, and relaxing or resizing it with learned potentials"}, "ground_state": {"method": "r²SCAN", "program": "dft", "energy_above_hull_meV_per_atom": 0, "magnetic_order": "ferromagnetic", "kind_of_order_is_decided_in_this_method": false}, "notes_on_the_results": {"notes": ["The plasma frequency is 2.00 eV in the ab plane and 1.89 along c, with a root mean square of 1.96.", "The resistivity times λ is 33.8 × 10⁻¹⁶ Ω m² in the ab plane and 39.6 along c, with a harmonic mean of 35.5.", "The mean plasma frequency is 1.53 eV for the majority spin and 1.23 eV for the minority spin, which add in squares. In these sums the two spins have 0.33 and 0.28 states per eV and atom, with root-mean-square velocities of 2.70 and 2.36 × 10⁵ m/s. With one relaxation time, the current's spin polarisation is 21%, in favour of the majority spin.", "The remaining notes are on the crystal's structure and ground state.", "The magnetic order is undecided, since the lowest states are too close to rank with confidence. DFT often gives a metal weak moments that the real one lacks, so this one's may not be real."]}, "run_times": {"this_property": ["r²SCAN single point with band energies, 5 runs (10 atoms, 350 k-points, spin-polarised): from 18 s (bands at 40 k-points) to 41 s (bands at 320 k-points) on 16 vCPUs (AMD EPYC), summing to 2.5 min.", "BoltzTraP2, band interpolation and Boltzmann transport, 3 runs (10 atoms, 15 bands): from 3 s (40 irreducible k-points) to 4 s (210 irreducible k-points) on 4 vCPUs (AMD EPYC), summing to 10 s.", "Together these used 41 vCPU-minutes."]}}